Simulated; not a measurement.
{"formula": "Sc6PoO12", "space_group": "R-3", "property": "band gap", "method": {"name": "HSE06, without phonons or spin–orbit coupling, but for the values that name the coupling", "program": "dft", "known_error": "In our tests on 150 semiconductors to which it gave 1 to 4 eV, HSE06 missed the measured gap by 0.3 eV on average, and was up to about 1 eV too narrow in ionic ones."}, "notes": ["The change that spin–orbit coupling makes to the gap is from HSE06 made self-consistent with it.", "The remaining notes are on the crystal's structure and ground state.", "Nearly all the compounds of Po from which the hull is built are copies of like elements' compounds, so a missing competing phase is likelier than usual."], "values": {"band_gap_eV": 3.39, "gap_type": "direct", "valence_top_at": "Γ", "conduction_bottom_at": "Γ", "least_direct_gap_eV": 3.39, "band_gap_with_spin_orbit_eV": 3.43, "least_direct_gap_with_spin_orbit_eV": 3.43}, "structure": {"cell": {"a": 9.371, "c": 8.793}, "sites": [["Sc", "18f", 0.0301, 0.2456, 0.6379], ["Po", "3a", 0, 0, 0], ["O", "18f", 0.0238, 0.195, 0.8787], ["O", "18f", 0.0234, 0.2153, 0.3939]], "relaxed_in": "r²SCAN", "starting_structure": "a guess, made by putting other elements into another crystal's structure, with its cell estimated from like compounds, by learned potentials and a fit to DFT's volumes"}, "ground_state": {"method": "r²SCAN", "program": "dft", "energy_above_hull_meV_per_atom": 14, "band_gap_eV": 2.37, "band_gap_with_spin_orbit_eV": 2.41, "magnetic_order": "none"}, "run_times": {"this_property": ["HSE06 single point with band energies (19 atoms, 54 k-points, bands at 3 k-points): 21 s on 16 vCPUs (AMD EPYC).", "HSE06 single point (19 atoms, 3×3×3 k-mesh): 15 s on 16 vCPUs (Intel Xeon).", "HSE06+SOC single point (19 atoms, 3×3×3 k-mesh): 84 s on 16 vCPUs (AMD EPYC).", "Together these used 32 vCPU-minutes."]}}